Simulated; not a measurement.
{"material": "Fd-3m C(110) on Pnma YF₃(010)", "family": "junctions of semiconductors and insulators", "design": {"substrate": "YF3", "film": "C", "fit": 1}, "method": "One abrupt interface between two stoichiometric slabs in vacuum, at 0 K, with the film strained to the substrate. Indices are on the axes of each space group's standard setting. Each crystal was relaxed beforehand in r²SCAN+rVV10 in VASP. The learned potential PET-MAD ranked its faces and endings, and with D3 chose the arrangement, and but for magnetic metals and some other magnets set the film's thinning and inner displacements and each slab's far face, which DFT holds as they are. r²SCAN+rVV10 in our DFT code (PAW, 480 eV, dipole correction) relaxed up to 6 Å on each side of the interface, and the same atoms of each slab alone, for up to three pairs of endings. The values are those of the pair with the highest work of separation less the cost of its two cuts, which is the potential's less what the bare slabs gain in DFT. A bare slab of diamond, Si, Ge or SiC is then run again, as a single point, from alternating spins on its atoms that lack a fourth neighbour. If that lowers it by over 0.02 J/m², the joined cell is run from the same start. A cell that spin lowers by over 0.005 J/m², and leaves with a force of over 0.3 eV/Å, is relaxed again with it, and each cell's lowest state counts. That is done for the first pair of endings, and for any other that trails it by less than the first's bare slabs gain plus 0.15 J/m², and their ranking then counts each joined cell's gain too. Band edges are those of the unstrained bulk crystals in HSE06, plus any spin–orbit shift, lined up by the atoms' potentials in each slab's middle, and followed to the interface along any field there. The spin–orbit shifts of YF₃ are from r²SCAN in VASP.", "check_against_measurements": {"summary": "The valence offsets were compared with published measurements on 103 pairs, whatever face was measured, and the conduction offsets on 40, many of them derived from measured gaps. They were 0.91 and 0.93 eV off (root mean square). Half of the valence offsets were within 0.38 eV, but 19 missed by over 1 eV, and the worst by 3.9 eV. Sorted afterwards, those with a face that is said to be made neutral by a partly filled plane, or with a warning of a field, did no better than predicting no change, and those with a gap of over 6 eV were about 1.2 eV off. The work and the dipole are unchecked. About a fifth of the library was added after this comparison: most of its magnets, ordered alloys and semimetals, every crystal of over 24 atoms, and those with Pr, Nd or a noble gas.", "properties": {"valence offset": {"bar": "missed, with a mean error in a change of 0.92 eV, against a bar of 0.35 and 1.76 for predicting no change", "least_change_taken_as_resolved": "0.95 eV"}, "conduction offset": {"bar": "missed, with a mean error in a change of 0.70 eV, against a bar of 0.35 and 1.42 for predicting no change", "least_change_taken_as_resolved": "0.95 eV"}}}, "known_limit": "Our DFT code often warns that a k-mesh, which is shifted off Γ, lacks the crystal's symmetry. For 107 bulk crystals with that warning, the HSE06 gaps were within 0.1 eV of VASP's. Its effect on the slabs is untested.", "warnings": ["Nothing tests how far the two crystals would react in time, or whether this interface could be grown. Other faces, endings or oxygen contents can give very different values."], "caution": "Some of these results are doubtful; see the notes after them.", "substrate": {"formula": "YF3", "space_group": "Pnma", "lattice_lengths_A": [6.37, 6.835, 4.34], "face": "(010)", "cells_in_the_ending": 1, "outer_planes_before_relaxing": "F₂, Y₂F₂ at 1.3 Å, F₂ at 2.6 Å", "on_the_relaxed_bare_face": "each element's outermost atom lies at a depth of 0.0 Å for F and 1.3 Å for Y", "hse06_gap_eV": 10.31, "r2scan_rvv10_gap_without_spin_orbit_coupling_eV": 8.72, "spin_orbit_coupling_included": true, "bare_ionisation_energy_eV": 10.79, "bare_electron_affinity_eV": 0.48}, "film": {"formula": "C", "space_group": "Fd-3m", "lattice_lengths_A": [3.559, 3.559, 3.559], "face": "(110)", "cells_in_the_ending": 1, "outer_planes_before_relaxing": "C₂, C₂ at 1.3 Å, C₂ at 2.5 Å", "note": "The lattice lengths are the unstrained crystal's, and the bare levels the strained film's.", "hse06_gap_eV": 5.3, "r2scan_rvv10_gap_without_spin_orbit_coupling_eV": 4.34, "spin_orbit_coupling_included": false, "bare_ionisation_energy_eV": 6.75, "bare_electron_affinity_eV": 1.45}, "fit": "3 cells of C(110) on 1 of YF₃(010), with [1-1-2] along [001], in 27.6 Å² and 120 atoms; the film is strained by +3.3% and −0.4% in the plane and −0.1% along its normal", "values": {"valence_offset_eV": 3.97, "conduction_offset_eV": -1.03, "work_of_separation_J_per_m2": 0.3, "shortest_distance_across_A": 2.75, "interface_dipole_eV": -0.07, "alignment": "straddling (type I), with the lower conduction edge in C and the higher valence edge in C"}, "standard_errors": {}, "definitions": {"valence_offset_eV": "The film's valence edge less the substrate's.", "conduction_offset_eV": "The film's conduction edge less the substrate's.", "work_of_separation_J_per_m2": "The energy to part the interface into two relaxed slabs, with the film still strained.", "shortest_distance_across_A": "The shortest distance between an atom of the substrate and one of the film.", "interface_dipole_eV": "How far joining raises the film's levels against the substrate's, from where a common vacuum level puts them."}, "search": ["the learned potential PET-MAD, with D3's dispersion, relaxed 32 placings, and has a work of separation of 0.35 J/m² for this one", "YF₃ ends, before relaxing and in one cell of its face, in F₂, Y₂F₂ at 1.3 Å, F₂ at 2.6 Å", "C ends, before relaxing and in one cell of its face, in C₂, C₂ at 1.3 Å, C₂ at 2.5 Å", "the far face of C, away from the interface, is capped with hydrogen, which the count of atoms includes"], "other_endings": [], "bonding": "shortest distance across 2.75 Å (C–F, the film's atom first); contacts within 1.17 times their covalent radii and 0.7 Å of both atoms' shortest: none", "structure": {"cell_A": [[4.34, 0.0, 0.0], [0.0, 6.37, 0.0], [0.0, 0.0, 50.4]], "symbols": "F F Y Y F F F F F F Y Y F F F F F F Y Y F F F F F F Y Y F F F F F F Y Y F F F F F F Y Y F F F F C C C C C C C C C C C C C C C C C C C C C C H H C C C C C C C C C C C C C C C C C C C C C C H H C C C C C C C C C C C C C C C C C C C C C C H H", "substrate_atoms": 48, "positions_from_the_learned_potential_A": [[2.77, 4.19, 7.61], [3.74, 1.01, 7.61], [4.0, 5.56, 8.88], [2.51, 2.38, 8.88], [0.45, 3.32, 8.83], [1.73, 0.13, 8.83], [3.79, 1.05, 10.19], [2.72, 4.24, 10.19], [0.52, 5.33, 11.03], [1.65, 2.14, 11.03], [0.27, 0.84, 12.32], [1.89, 4.02, 12.32], [3.97, 3.05, 12.33], [2.54, 6.23, 12.33], [1.66, 2.13, 13.61], [0.51, 5.31, 13.61], [2.68, 4.24, 14.47], [3.83, 1.06, 14.47], [4.07, 5.54, 15.75], [2.44, 2.35, 15.75], [0.37, 3.32, 15.75], [1.8, 0.13, 15.75], [3.83, 1.06, 17.03], [2.68, 4.24, 17.03], [0.51, 5.31, 17.89], [1.66, 2.13, 17.89], [0.27, 0.83, 19.17], [1.9, 4.02, 19.17], [3.97, 3.05, 19.17], [2.54, 6.24, 19.17], [1.66, 2.13, 20.44], [0.51, 5.31, 20.44], [2.68, 4.24, 21.31], [3.83, 1.06, 21.31], [4.07, 5.53, 22.58], [2.44, 2.34, 22.58], [0.37, 3.32, 22.59], [1.8, 0.13, 22.58], [3.81, 1.04, 23.89], [2.69, 4.22, 23.89], [0.55, 5.32, 24.72], [1.61, 2.13, 24.72], [0.31, 0.81, 26.05], [1.84, 4.0, 26.02], [3.93, 3.05, 26.1], [2.59, 6.22, 26.08], [1.67, 2.13, 27.25], [0.53, 5.35, 27.27], [2.58, 5.15, 41.88], [1.16, 4.58, 41.88], [0.42, 5.13, 40.65], [0.43, 0.35, 40.65], [2.59, 5.13, 39.4], [1.15, 4.6, 39.4], [0.42, 5.13, 38.15], [0.42, 0.35, 38.15], [2.59, 5.13, 36.89], [1.15, 4.6, 36.89], [0.42, 5.13, 35.63], [0.42, 0.35, 35.63], [2.59, 5.13, 34.37], [1.15, 4.6, 34.37], [0.42, 5.13, 33.12], [0.42, 0.35, 33.12], [2.59, 5.13, 31.86], [1.15, 4.6, 31.87], [0.4, 5.15, 30.57], [0.44, 0.34, 30.56], [2.51, 5.2, 29.49], [1.25, 4.52, 29.55], [3.08, 4.82, 42.79], [0.67, 4.91, 42.79], [4.03, 0.9, 41.88], [2.61, 0.33, 41.88], [1.87, 0.88, 40.65], [1.87, 2.47, 40.65], [4.04, 0.88, 39.4], [2.59, 0.35, 39.4], [1.87, 0.88, 38.15], [1.87, 2.48, 38.15], [4.04, 0.88, 36.89], [2.59, 0.35, 36.89], [1.87, 0.88, 35.63], [1.87, 2.48, 35.63], [4.04, 0.88, 34.37], [2.59, 0.35, 34.37], [1.87, 0.88, 33.12], [1.87, 2.48, 33.12], [4.04, 0.88, 31.86], [2.6, 0.35, 31.86], [1.84, 0.9, 30.56], [1.89, 2.46, 30.57], [3.95, 0.97, 29.48], [2.69, 0.27, 29.52], [0.19, 0.57, 42.79], [2.11, 0.67, 42.79], [1.13, 3.02, 41.88], [4.05, 2.46, 41.88], [3.31, 3.01, 40.65], [3.32, 4.6, 40.65], [1.15, 3.0, 39.4], [4.04, 2.48, 39.4], [3.32, 3.0, 38.15], [3.32, 4.6, 38.15], [1.15, 3.0, 36.89], [4.04, 2.48, 36.89], [3.32, 3.0, 35.63], [3.32, 4.6, 35.63], [1.15, 3.0, 34.37], [4.04, 2.48, 34.37], [3.32, 3.0, 33.12], [3.32, 4.6, 33.12], [1.14, 3.0, 31.87], [4.04, 2.47, 31.87], [3.29, 3.03, 30.57], [3.34, 4.58, 30.58], [1.04, 3.09, 29.53], [4.12, 2.41, 29.52], [1.63, 2.69, 42.79], [3.56, 2.79, 42.79]], "relaxed_positions_A": [[2.77, 4.19, 7.61], [3.74, 1.01, 7.61], [4.0, 5.56, 8.88], [2.51, 2.38, 8.88], [0.45, 3.32, 8.83], [1.73, 0.13, 8.83], [3.79, 1.05, 10.19], [2.72, 4.24, 10.19], [0.52, 5.33, 11.03], [1.65, 2.14, 11.03], [0.27, 0.84, 12.32], [1.89, 4.02, 12.32], [3.97, 3.05, 12.33], [2.54, 6.23, 12.33], [1.66, 2.13, 13.61], [0.51, 5.31, 13.61], [2.68, 4.24, 14.47], [3.83, 1.06, 14.47], [4.07, 5.54, 15.75], [2.44, 2.35, 15.75], [0.37, 3.32, 15.75], [1.8, 0.13, 15.75], [3.83, 1.06, 17.03], [2.68, 4.24, 17.03], [0.51, 5.31, 17.89], [1.66, 2.13, 17.89], [0.27, 0.83, 19.17], [1.9, 4.02, 19.17], [3.97, 3.05, 19.17], [2.54, 6.24, 19.17], [1.66, 2.13, 20.44], [0.51, 5.31, 20.44], [2.68, 4.24, 21.31], [3.83, 1.06, 21.31], [4.06, 5.54, 22.58], [2.45, 2.35, 22.58], [0.37, 3.32, 22.57], [1.8, 0.14, 22.57], [3.81, 1.05, 23.88], [2.7, 4.23, 23.88], [0.56, 5.31, 24.69], [1.62, 2.13, 24.68], [0.34, 0.8, 26.01], [1.84, 3.99, 26.01], [3.92, 3.05, 26.07], [2.61, 6.22, 26.05], [1.63, 2.14, 27.23], [0.56, 5.35, 27.24], [2.58, 5.11, 42.14], [1.16, 4.55, 42.14], [0.42, 5.1, 40.92], [0.42, 0.32, 40.92], [2.59, 5.09, 39.67], [1.14, 4.57, 39.67], [0.42, 5.09, 38.41], [0.42, 0.32, 38.41], [2.59, 5.09, 37.16], [1.14, 4.57, 37.16], [0.42, 5.09, 35.9], [0.42, 0.32, 35.9], [2.59, 5.09, 34.64], [1.14, 4.57, 34.64], [0.42, 5.09, 33.38], [0.42, 0.32, 33.38], [2.59, 5.1, 32.13], [1.15, 4.57, 32.13], [0.4, 5.12, 30.85], [0.44, 0.31, 30.84], [2.51, 5.16, 29.75], [1.22, 4.5, 29.77], [3.08, 4.78, 43.06], [0.67, 4.88, 43.06], [4.02, 0.87, 42.14], [2.61, 0.3, 42.14], [1.86, 0.85, 40.92], [1.87, 2.44, 40.92], [4.04, 0.85, 39.67], [2.59, 0.32, 39.67], [1.87, 0.85, 38.41], [1.87, 2.44, 38.41], [4.04, 0.85, 37.16], [2.59, 0.32, 37.16], [1.87, 0.85, 35.9], [1.87, 2.44, 35.9], [4.04, 0.85, 34.64], [2.59, 0.32, 34.64], [1.87, 0.85, 33.38], [1.87, 2.44, 33.38], [4.03, 0.85, 32.13], [2.59, 0.32, 32.13], [1.84, 0.87, 30.84], [1.89, 2.43, 30.85], [3.96, 0.92, 29.75], [2.66, 0.26, 29.75], [0.18, 0.54, 43.06], [2.11, 0.63, 43.06], [1.13, 2.99, 42.14], [4.05, 2.42, 42.14], [3.31, 2.97, 40.92], [3.32, 4.56, 40.92], [1.14, 2.97, 39.67], [4.04, 2.44, 39.67], [3.31, 2.97, 38.41], [3.31, 4.57, 38.41], [1.14, 2.97, 37.16], [4.04, 2.44, 37.16], [3.31, 2.97, 35.9], [3.31, 4.57, 35.9], [1.14, 2.97, 34.64], [4.04, 2.44, 34.64], [3.31, 2.97, 33.38], [3.31, 4.57, 33.38], [1.14, 2.98, 32.13], [4.04, 2.44, 32.13], [3.29, 2.99, 30.85], [3.33, 4.55, 30.85], [1.06, 3.04, 29.77], [4.11, 2.39, 29.75], [1.63, 2.66, 43.06], [3.56, 2.76, 43.06]], "largest_force_eV_per_A": 0.145}, "spins_of_the_dangling_bonds": ["from a start with alternating spins, and in our DFT code's spheres, the 6 atoms with dangling bonds on C's joining face keep 0.26 µB, of both signs, when it's bare, and 0.25 to 0.27 µB, of both signs, in the joined cell", "spin on the dangling bonds of its joining face lowers C's bare slab by 0.29 J/m², once it's relaxed again", "starting the dangling bonds with spin lowers the joined cell by 0.27 J/m², once it's relaxed again"], "notes_on_the_results": {"warnings": ["Alone, the slab of C has states deep in its gap, as a face that isn't fully reconstructed does. Its bare levels, the dipole and the work may therefore be far from a real surface's, and so may the line-up where the crystals hardly bond.", "The dangling bonds' spins were started only in the collinear ways that the method names, on structures that were found without them. r²SCAN often favours magnetism too much, and the real face may have none."]}, "run_times": ["structure search with the learned potential PET-MAD and D3 (120 atoms): 420 s on 16 vCPUs (AMD EPYC).", "r²SCAN+rVV10 potentials and edges of a bulk crystal in our DFT code, 2 runs (2 to 16 atoms): 5 to 7 s each on 16 vCPUs (AMD EPYC).", "HSE06 band edges of a bulk crystal in our DFT code, 2 runs (2 to 16 atoms): 4 to 9 s each on 16 vCPUs (AMD EPYC, Intel Xeon).", "r²SCAN+rVV10 relaxation of a slab in our DFT code, 3 runs (48 to 120 atoms): 34 to 525 s each on 16 vCPUs (AMD EPYC, Intel Xeon).", "r²SCAN+rVV10 single point of a slab in our DFT code, 3 runs (48 to 120 atoms): 17 to 90 s each on 16 vCPUs (AMD EPYC, Intel Xeon).", "r²SCAN+rVV10 single point of a slab, from further starts of its spins, in our DFT code, 4 runs (72 to 120 atoms): 52 to 267 s each on 16 vCPUs (AMD EPYC, Intel Xeon).", "r²SCAN+rVV10 relaxation of a slab, from further starts of its spins, in our DFT code, 2 runs (72 to 120 atoms): 409 to 2,922 s each on 16 vCPUs (Intel Xeon).", "HSE06 band edges of YF₃, at listed points and over the zone, in our DFT code (16 atoms): 12 s on 16 vCPUs (AMD EPYC).", "HSE06 band edges of C, at listed points and over the zone, in our DFT code (2 atoms): 6 s on 16 vCPUs (AMD EPYC)."]}